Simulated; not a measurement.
{"series": "Adsorption of the hydrogen halides on amorphous SiO₂ with 2.1 OSiMe₃ and 2.1 OH per nm²", "what_changes": "the halogen", "about": "These values are gathered from the members' own records, and the series may have further members that aren't given here. A pair of members is compared in the methods that have both. The methods disagree on it if two put it in opposite orders, each by more than any stated margin, and it's otherwise too close to tell if one is within that margin. Signs are counted likewise. A percentage is null where the mean size is within the margin. Agreement between methods doesn't show that they're right.", "quantities": [{"quantity": "adsorption energy, in eV", "methods_and_checks": ["Plane-wave PAW DFT, with one adsorbate in a periodic slab's cell. A learned potential proposed the poses, r²SCAN+rVV10 relaxed the best, and the other functionals took its lowest structure, which they relaxed again on metals and left as it was elsewhere, so another form may be lower in them. Each value is for the lowest structure found in which the adsorbate stays whole, counted from the clean slab and the free adsorbate, and is negative for binding. A member that reacted in every start, or in effect in its lowest structure, is missing. Reactions weren't searched for and no barrier was calculated, so a member with no remark on a lower product may be only metastable too. Members can also differ in their cell, as each one's coverage shows, and unlike surfaces in their slab's thickness and in how fully they're ended."], "members": [{"member": "HF", "note": "0.7 per nm²; hydrogen-bonded, reaching below the outermost atoms; counted from a metastable form of the clean slab; its class is unchecked against measurements; its own record has a doubt", "r²SCAN+rVV10": -0.58, "rev-vdW-DF2": -0.52, "RPBE-D3": -0.43, "HSE06-D3": -0.53, "ωB97M-V": -0.53}, {"member": "HCl", "note": "0.7 per nm²; hydrogen-bonded, reaching below the outermost atoms; counted from a metastable form of the clean slab; its class is unchecked against measurements", "r²SCAN+rVV10": -0.41, "rev-vdW-DF2": -0.39, "RPBE-D3": -0.37, "HSE06-D3": -0.43, "ωB97M-V": -0.38}, {"member": "HBr", "note": "0.7 per nm²; hydrogen-bonded, reaching below the outermost atoms; counted from a metastable form of the clean slab; its class is unchecked against measurements", "r²SCAN+rVV10": -0.39, "rev-vdW-DF2": -0.37, "RPBE-D3": -0.36, "HSE06-D3": -0.44, "ωB97M-V": -0.36}], "agreement": {"margin": 0.05, "all methods": {"on_each_member's_sign": {"agree": 3, "disagree": 0}, "on_each_pair's_order": {"agree": 2, "disagree": 0, "too_close_to_tell": 1}}, "rev-vdW-DF2 against r²SCAN+rVV10": {"on_each_member's_sign": {"agree": 3, "disagree": 0}, "on_each_pair's_order": {"agree": 2, "disagree": 0, "too_close_to_tell": 1}, "mean_difference": 0.0333, "mean_absolute_difference_as_percent_of_the_mean_size": 7.2, "mean_absolute_difference_in_changes_between_members_as_percent_of_their_mean_size": 21.1}, "RPBE-D3 against r²SCAN+rVV10": {"on_each_member's_sign": {"agree": 3, "disagree": 0}, "on_each_pair's_order": {"agree": 2, "disagree": 0, "too_close_to_tell": 1}, "mean_difference": 0.0733, "mean_absolute_difference_as_percent_of_the_mean_size": 15.9, "mean_absolute_difference_in_changes_between_members_as_percent_of_their_mean_size": 63.2}, "HSE06-D3 against r²SCAN+rVV10": {"on_each_member's_sign": {"agree": 3, "disagree": 0}, "on_each_pair's_order": {"agree": 2, "disagree": 0, "too_close_to_tell": 1}, "mean_difference": -0.00667, "mean_absolute_difference_as_percent_of_the_mean_size": 8.7, "mean_absolute_difference_in_changes_between_members_as_percent_of_their_mean_size": 52.6}, "ωB97M-V against r²SCAN+rVV10": {"on_each_member's_sign": {"agree": 3, "disagree": 0}, "on_each_pair's_order": {"agree": 2, "disagree": 0, "too_close_to_tell": 1}, "mean_difference": 0.0367, "mean_absolute_difference_as_percent_of_the_mean_size": 8.0, "mean_absolute_difference_in_changes_between_members_as_percent_of_their_mean_size": 10.5}}}]}